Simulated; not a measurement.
{"title": "Ordered monolayers of R–OH (R = 1H,1H,2H,2H-perfluorodecyl) on bare Pt(111)", "method": "Plane-wave PAW DFT in VASP 6.6.1, at 0 K with no vibrations. rev-vdW-DF2 relaxed the structures, and r²SCAN+rVV10, optB88-vdW and BEEF-vdW are single points on those. The three vdW-DFs use VASP's recommended PAW datasets at 500 eV, and r²SCAN+rVV10 harder ones at 600 eV. The single points have real-space projectors, a dipole correction and on a metal a finer mesh of k-points than the relaxations. Smearing is Gaussian, of 0.15 eV on a metal and otherwise 0.03, and energies are extrapolated to none. At each density, rigid molecules with extended chains were packed from random starts, the learned potential PET-MAD-S with D3 relaxed and varied the best of those, and DFT relaxed the lowest few. The free molecule is the lowest of up to four conformers, with its chain extended.", "known_errors": "This kind of calculation missed our marks against measured monolayers, each of which was compared at its measured density, or else at the one with the lowest energy per molecule. For 33 layers the change of work function was off by 0.5 to 0.6 eV (69 to 87%, by the functional), mostly too negative, which is about as poor as guessing one value. Only 8 of those were measured from a clean face, and there rev-vdW-DF2 was off by 0.4 eV (56%). The tilts of 22 were off by 23° (109%), mostly too large. The thicknesses of 13 were off by 18%, and the densities of 18 by 19%, both mostly too small. The energies are unchecked. A second, harder search of 55 random layers found a packing over 0.1 eV lower for 3 of them, by up to 0.3 eV (16%). It moved their changes of work function, which depend strongly on the packing, by about 0.14 eV (12%) on average, and by up to 1.6 eV. Finer k-points moved 16 layers' energies by at most 0.02 eV (0.3% on average). The layer is a perfect crystal with at most three molecules in its cell, on a flat face. So small a cell can space the heads unevenly, which overstates a layer's crowding. A real layer has disordered chains, domains and pinholes, and may rebuild the face, as thiolates do on Cu, Ag and Au by binding adatoms. The search started from the stated form of the head, with acidic protons free to move, so another form may be lower. No barrier to forming the layer, or to its falling apart, was calculated. The energies leave out the entropy that a gas loses on binding, and any solvent, so they don't by themselves say which density forms. ", "face": {"name": "bare Pt(111)", "made": "The slab was cut from the bulk crystal, with 4 atomic layers. The lowest 2 are held at the bulk's places. It keeps the lattice constants of r²SCAN+rVV10, and was relaxed again in each layer's own cell."}, "molecule": {"formula": "C₁₀H₅F₁₇O", "smiles": "OCCC(F)(F)C(F)(F)C(F)(F)C(F)(F)C(F)(F)C(F)(F)C(F)(F)C(F)(F)F", "R": "1H,1H,2H,2H-perfluorodecyl"}, "equation": "R–OH → RO* + ½ H₂", "notation": "* marks what is on the face, and a negative energy is downhill from the clean face and the gas. A tilt is from the face's normal, and the thickness runs from the clean face's highest atom to each molecule's highest, both other than H, and is averaged over the cell's molecules. The change of work function is that of the vacuum level over the face, against that under the slab.", "layers": [{"molecules_per_nm²": 3.75, "area_per_molecule_Å²": 26.7, "molecules_in_the_cell": 1, "k_points": "8×9", "energy_of_the_equation_per_molecule_eV": {"rev-vdW-DF2": -0.16, "r²SCAN+rVV10": -0.5, "optB88-vdW": -0.71, "BEEF-vdW": -0.03}, "energy_per_area_in_rev-vdW-DF2_eV_per_nm²": -0.6, "change_of_work_function_eV": {"rev-vdW-DF2": 0.24, "r²SCAN+rVV10": 0.36, "optB88-vdW": 0.31, "BEEF-vdW": 0.47}, "work_function_of_the_clean_slab_eV": {"rev-vdW-DF2": 5.99, "r²SCAN+rVV10": 5.84, "optB88-vdW": 6.0, "BEEF-vdW": 5.92}, "tilt_of_each_tail_degrees": [28], "thickness_Å": 13.9, "gauche_bonds_within_the_cell's_tails": 0, "each_molecule's_bonds_to_the_face_Å": ["O–Pt 2.01"], "packings_relaxed_with_the_potential": 55, "DFT's_other_packings_above_it_eV_per_molecule": [0.03, 0.04]}, {"molecules_per_nm²": 3.0, "area_per_molecule_Å²": 33.4, "molecules_in_the_cell": 1, "k_points": "6×9", "energy_of_the_equation_per_molecule_eV": {"rev-vdW-DF2": -0.16, "r²SCAN+rVV10": -0.47, "optB88-vdW": -0.68, "BEEF-vdW": -0.02}, "energy_per_area_in_rev-vdW-DF2_eV_per_nm²": -0.5, "change_of_work_function_eV": {"rev-vdW-DF2": -0.34, "r²SCAN+rVV10": -0.25, "optB88-vdW": -0.29, "BEEF-vdW": -0.16}, "work_function_of_the_clean_slab_eV": {"rev-vdW-DF2": 5.98, "r²SCAN+rVV10": 5.84, "optB88-vdW": 5.99, "BEEF-vdW": 5.92}, "tilt_of_each_tail_degrees": [46], "thickness_Å": 12.1, "gauche_bonds_within_the_cell's_tails": 0, "each_molecule's_bonds_to_the_face_Å": ["O–Pt 2.00"], "packings_relaxed_with_the_potential": 78, "DFT's_other_packings_above_it_eV_per_molecule": [0.03, 0.11]}, {"molecules_per_nm²": 2.5, "area_per_molecule_Å²": 40.0, "molecules_in_the_cell": 1, "k_points": "6×8", "energy_of_the_equation_per_molecule_eV": {"rev-vdW-DF2": -0.21, "r²SCAN+rVV10": -0.43, "optB88-vdW": -0.71, "BEEF-vdW": -0.17}, "energy_per_area_in_rev-vdW-DF2_eV_per_nm²": -0.5, "change_of_work_function_eV": {"rev-vdW-DF2": 0.14, "r²SCAN+rVV10": 0.25, "optB88-vdW": 0.2, "BEEF-vdW": 0.31}, "work_function_of_the_clean_slab_eV": {"rev-vdW-DF2": 5.99, "r²SCAN+rVV10": 5.84, "optB88-vdW": 6.0, "BEEF-vdW": 5.92}, "tilt_of_each_tail_degrees": [52], "thickness_Å": 10.8, "gauche_bonds_within_the_cell's_tails": 0, "each_molecule's_bonds_to_the_face_Å": ["O–Pt 2.00"], "packings_relaxed_with_the_potential": 73, "DFT's_other_packings_above_it_eV_per_molecule": [0.07, 0.15]}], "between_the_densities": {"molecules_per_nm²_with_the_lowest_energy_per_molecule": {"rev-vdW-DF2": 2.5, "r²SCAN+rVV10": 3.75, "optB88-vdW": 3.75, "BEEF-vdW": 2.5}, "one_density_is_within_0.05_eV_of_the_lowest_in_every_method": false, "energy_of_each_added_molecule_eV": {"from 2.50 to 3.00 per nm²": {"rev-vdW-DF2": 0.1, "r²SCAN+rVV10": -0.7, "optB88-vdW": -0.6, "BEEF-vdW": 0.7}, "from 3.00 to 3.75 per nm²": {"rev-vdW-DF2": -0.2, "r²SCAN+rVV10": -0.6, "optB88-vdW": -0.8, "BEEF-vdW": 0.0}}, "note": "An added molecule's energy is a small difference between two layers, which magnifies their errors several times."}, "structure_of_one_layer": {"molecules_per_nm²": 3.0, "cell_Å": [[-6.939, 2.404, 0.0], [0.0, -4.807, 0.0], [0.0, 0.0, 42.0]], "atoms_Å": ["Pt -1.39 -0.80 1.00 held", "Pt 0.00 -1.60 3.27 held", "Pt -5.54 0.05 5.56", "Pt -4.14 -0.69 7.82", "Pt -2.78 -3.21 1.00 held", "Pt -1.39 -4.01 3.27 held", "Pt 0.02 0.03 5.58", "Pt -5.55 1.73 7.94", "Pt -5.55 1.60 1.00 held", "Pt -4.16 0.80 3.27 held", "Pt -2.77 0.04 5.52", "Pt -1.39 -0.71 7.84", "Pt 0.00 -3.21 1.00 held", "Pt -5.55 -1.60 3.27 held", "Pt -4.17 -2.37 5.56", "Pt -2.74 -3.11 7.83", "Pt -4.16 -0.80 1.00 held", "Pt -2.78 -1.60 3.27 held", "Pt -1.38 -2.37 5.51", "Pt -0.01 -3.09 7.83", "O 1.62 -5.52 9.93", "C 1.71 -4.26 10.56", "C 2.29 -4.46 11.97", "C 3.77 -4.13 12.05", "F 3.99 -2.82 11.65", "F 4.53 -4.92 11.22", "C 4.29 -4.28 13.51", "F 4.07 -5.57 13.90", "F 3.52 -3.46 14.30", "C 5.79 -3.92 13.81", "F 6.60 -4.78 13.12", "F 6.04 -2.66 13.36", "C 6.16 -4.01 15.34", "F 5.37 -3.16 16.06", "F 5.92 -5.29 15.74", "C 7.64 -3.66 15.69", "F 8.45 -4.59 15.12", "F 7.96 -2.44 15.16", "C 7.92 -3.59 17.25", "F 7.55 -2.36 17.70", "F 7.18 -4.53 17.90", "C 9.43 -3.82 17.61", "F 10.19 -3.01 16.82", "F 9.75 -5.12 17.35", "C 9.82 -3.55 19.10", "F 11.11 -3.91 19.27", "F 9.69 -2.24 19.41", "F 9.05 -4.27 19.94", "H 2.38 -3.56 9.97", "H 0.73 -3.76 10.60", "H 2.14 -5.51 12.28", "H 1.76 -3.81 12.68"]}, "run_times": ["rev-vdW-DF2 relaxation of a molecule in VASP, with the learned potential PET-MAD-S choosing the steps, 2 runs (33 atoms): 599 to 876 s each on 32 vCPUs (AMD EPYC).", "single points of a molecule in VASP, in rev-vdW-DF2, optB88-vdW, BEEF-vdW (33 atoms): 692 s on 32 vCPUs (AMD EPYC).", "single points of a molecule in VASP, in r²SCAN+rVV10 (33 atoms): 335 s on 32 vCPUs (AMD EPYC).", "rev-vdW-DF2 relaxation of a molecule in VASP, with the learned potential PET-MAD-S choosing the steps (2 atoms): 160 s on 8 vCPUs (AMD EPYC).", "single points of a molecule in VASP, in rev-vdW-DF2, optB88-vdW, BEEF-vdW (2 atoms): 206 s on 8 vCPUs (AMD EPYC).", "single points of a molecule in VASP, in r²SCAN+rVV10 (2 atoms): 183 s on 8 vCPUs (AMD EPYC).", "search over packings with the learned potential PET-MAD-S and D3, 3 runs (48 to 56 atoms): 190 to 227 s each on 16 vCPUs (Intel Xeon).", "rev-vdW-DF2 relaxation in VASP, with the learned potential PET-MAD-S choosing the steps, 11 runs (16 to 48 atoms): 729 to 2,896 s each on 16 vCPUs (AMD EPYC, Intel Xeon).", "single points in VASP, in rev-vdW-DF2, optB88-vdW, BEEF-vdW, 7 runs (16 to 48 atoms): 1,531 to 5,333 s each on 16 vCPUs (AMD EPYC).", "single points in VASP, in r²SCAN+rVV10, 6 runs (16 to 56 atoms): 1,917 to 6,752 s each on 32 vCPUs (AMD EPYC, Intel Xeon).", "single points in VASP, in rev-vdW-DF2, with spin (48 atoms): 1,449 s on 16 vCPUs (AMD EPYC).", "rev-vdW-DF2 relaxation in VASP, with the learned potential PET-MAD-S choosing the steps, 6 runs (52 to 56 atoms): 1,102 to 2,079 s each on 32 vCPUs (AMD EPYC, Intel Xeon).", "single points in VASP, in rev-vdW-DF2, optB88-vdW, BEEF-vdW, 3 runs (52 to 56 atoms): 2,599 to 2,950 s each on 32 vCPUs (AMD EPYC, Intel Xeon).", "single points in VASP, in rev-vdW-DF2, with spin, 2 runs (52 to 56 atoms): 819 to 1,075 s each on 32 vCPUs (AMD EPYC)."]}